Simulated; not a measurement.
{"material": "Pm-3m LaPb₃(100) on P2₁/m Zn₃Mo₂O₉(10-2)", "family": "metals on semiconductors and insulators", "design": {"substrate": "Zn3Mo2O9", "film": "LaPb3", "fit": 1}, "method": "One abrupt interface between two stoichiometric slabs in vacuum, at 0 K, with the film strained to the substrate. Indices are on the axes of each space group's standard setting. Each crystal was relaxed beforehand in r²SCAN+rVV10 in VASP. The learned potential PET-MAD ranked its faces and endings, and with D3 chose the arrangement, and but for magnetic metals and some other magnets set the film's thinning and inner displacements and each slab's far face, which DFT holds as they are. r²SCAN+rVV10 in our DFT code (PAW, 480 eV, dipole correction) relaxed up to 6 Å on each side of the interface, and the same atoms of each slab alone, for up to three pairs of endings. The values are those of the pair with the highest work of separation less the cost of its two cuts, which is the potential's less what the bare slabs gain in DFT. Band edges are those of the unstrained bulk crystals in HSE06, plus any spin–orbit shift from r²SCAN in VASP, lined up by the atoms' potentials in each slab's middle, and followed to the interface along any field there.", "check_against_measurements": {"summary": "The barriers were compared with published measurements on 249 pairs, whatever face was measured and with a pair's two barriers related by its measured gap, and were 0.45 eV off for electrons and 0.53 for holes (root mean square), with the largest misses on wide gaps. Their differences between two substrates under one metal beat predicting none, though for electrons only narrowly without the gaps of over 5 eV, but those between two metals on one substrate didn't: they were 0.44 eV off against 0.38, though 70% of those measured at 0.2 eV or more had the right sign. The works were compared with those of 62 pairs, mostly from liquid drops on ceramics or glass and then raised by 28% (the median by which the solid metals' calculated surface energies exceed their liquids' measured surface tensions), and were 0.76 J/m² too high on average, most of all on nitrides, SiC and diamond, and their differences were worse than predicting none (1.04 against 0.54 J/m²). The dipole is unchecked. Where two metals' barriers were calculated to differ by 0.65 eV or more, the measured difference was typically a third of that, so a ranking of metals is the calculation's, and may not hold in real contacts. The 25 electron barriers that were calculated at 0.6 eV or less, with 1.5 eV or more for holes, were 0.5 eV too low on average. About a fifth of the library was added after this comparison: most of its magnets, ordered alloys and semimetals, every crystal of over 24 atoms, and those with Pr, Nd or a noble gas. Eleven electron barriers with those metals, seven of them Cr's, were then 0.77 eV off, or 0.43 without Cr on BN, which was 2.2 eV too low. Three more were stopped unfinished.", "properties": {"electron barrier": {"bar": "missed, with an error in a change of substrate of 0.63 eV, against a bar of 0.40 and 1.31 for predicting no change", "least_change_taken_as_resolved": "0.65 eV"}, "hole barrier": {"bar": "missed, with an error in a change of substrate of 0.80 eV, against a bar of 0.40 and 1.71 for predicting no change", "least_change_taken_as_resolved": "0.8 eV"}}, "failed": {"a barrier's change between two metals on one substrate": "an error of 0.44 eV, against a bar of 0.40 and 0.38 for predicting no change", "work of separation": "an error in a change of 1.04 J/m², against a bar of 0.45 and 0.54 for predicting no change"}}, "known_limit": "Against measurements of liquid metals on crystals with a gap, this method's works of separation did worse than predicting no change. They are those of ideal, clean faces, and can be many times the measured ones, above all on diamond, SiC and nitrides.", "warnings": ["Only those faces of Zn₃Mo₂O₉ that have small cells were tried, so it may have one of lower energy.", "Nothing tests how far the two crystals would react in time, or whether this interface could be grown. Other faces, endings or oxygen contents can give very different values."], "caution": "Some of these results are doubtful; see the notes after them.", "substrate": {"formula": "Zn3Mo2O9", "space_group": "P2_1/m", "lattice_lengths_A": [7.721, 7.091, 8.348], "face": "(10-2)", "cells_in_the_ending": 1, "outer_planes_before_relaxing": "O₃, Zn at 0.4 Å, MoO at 1.1 Å, MoO₅ at 1.7 Å (the cut goes through a plane of ZnO₆, and leaves it partly filled, with O₃)", "on_the_relaxed_bare_face": "each element's outermost atom lies at a depth of 0.0 Å for O, 0.5 Å for Zn and 0.8 Å for Mo", "hse06_gap_eV": 4.4, "r2scan_rvv10_gap_without_spin_orbit_coupling_eV": 3.17, "spin_orbit_coupling_included": true, "bare_ionisation_energy_eV": 7.97, "bare_electron_affinity_eV": 3.57}, "film": {"formula": "LaPb3", "space_group": "Pm-3m", "lattice_lengths_A": [4.921, 4.921, 4.921], "face": "(100)", "cells_in_the_ending": 1, "outer_planes_before_relaxing": "LaPb, Pb₂ at 2.5 Å", "on_the_relaxed_bare_face": "each element's outermost atom lies at a depth of 0.0 Å for Pb and 0.3 Å for La", "note": "The lattice lengths are the unstrained crystal's, and the bare levels the strained film's.", "bare_work_function_eV": 3.32}, "fit": "4 cells of LaPb₃(100) on 1 of Zn₃Mo₂O₉(10-2), with [011] along [010], in 97.7 Å² and 188 atoms; the film is strained by +1.9% and −1.0% in the plane and −0.7% along its normal", "values": {"electron_barrier_eV": 0.76, "hole_barrier_eV": 3.65, "work_of_separation_J_per_m2": 1.15, "shortest_distance_across_A": 2.29, "interface_dipole_eV": -1.01}, "standard_errors": {}, "definitions": {"electron_barrier_eV": "The substrate's conduction edge less the Fermi level.", "hole_barrier_eV": "The Fermi level less the substrate's valence edge.", "work_of_separation_J_per_m2": "The energy to part the interface into two relaxed slabs, with the film still strained.", "shortest_distance_across_A": "The shortest distance between an atom of the substrate and one of the film.", "interface_dipole_eV": "How far joining raises the film's levels against the substrate's, from where a common vacuum level puts them."}, "search": ["the learned potential PET-MAD, with D3's dispersion, relaxed 32 placings of 2 pairs of endings, and has a work of separation of 1.18 J/m² for this one", "Zn₃Mo₂O₉ ends, before relaxing and in one cell of its face, in O₃, Zn at 0.4 Å, MoO at 1.1 Å, MoO₅ at 1.7 Å (the cut goes through a plane of ZnO₆, and leaves it partly filled, with O₃)", "LaPb₃ ends, before relaxing and in one cell of its face, in LaPb, Pb₂ at 2.5 Å"], "other_endings": ["in the same DFT with LaPb₃ ending in Pb₂, LaPb at 2.5 Å, which ranks 0.77 J/m² behind: electron barrier 1.37 eV, hole barrier 3.04 eV, dipole −0.78 eV and work of separation 0.40 J/m², with a bare work function of 4.15 eV for LaPb₃ and Pb–O nearest across (its joined cell's furthest atom, of O, moved 0.76 Å)"], "bonding": "shortest distance across 2.29 Å (La–O, the film's atom first); contacts within 1.17 times their covalent radii and 0.7 Å of both atoms' shortest: La–O 10.2 per nm² at 2.29–2.75 Å, Pb–Zn 3.1 per nm² at 2.80–2.90 Å", "structure": {"cell_A": [[7.091, 0.0, 0.0], [0.0, 13.782, 0.0], [0.0, 0.0, 48.0]], "symbols": "O O O Zn Mo O Mo O O O O O Zn Zn Zn Zn O O O O O Mo O Mo Zn O O O O O O Zn Mo O Mo O O O O O Zn Zn Zn Zn O O O O O Mo O Mo Zn O O O O O O Zn Mo O Mo O O O O O Zn Zn Zn Zn O O O O O Mo O Mo Zn O O O O O O Zn Mo O Mo O O O O O Zn Zn Zn Zn O O O O O Mo O Mo Zn O O O O O O Zn Mo O Mo O O O O O Zn Zn Zn Zn O O O O O Mo O Mo Zn O O O Pb Pb La Pb Pb Pb La Pb Pb Pb La Pb Pb Pb La Pb Pb Pb La Pb Pb Pb La Pb Pb Pb La Pb Pb Pb La Pb Pb Pb La Pb Pb Pb La Pb Pb Pb La Pb Pb Pb La Pb", "substrate_atoms": 140, "positions_from_the_learned_potential_A": [[1.78, 5.53, 6.83], [0.22, 9.21, 6.88], [3.32, 9.2, 6.88], [5.31, 9.26, 7.31], [1.77, 9.64, 7.67], [1.77, 11.38, 7.88], [1.77, 4.7, 8.29], [5.31, 10.93, 8.26], [5.32, 7.66, 8.4], [1.77, 0.93, 8.51], [0.22, 3.72, 8.4], [3.33, 3.72, 8.41], [5.32, 3.9, 8.86], [3.45, 1.57, 8.99], [0.09, 1.56, 8.99], [1.77, 12.88, 9.1], [6.75, 13.19, 9.31], [3.89, 13.2, 9.31], [5.32, 2.02, 9.32], [1.77, 8.94, 9.29], [1.77, 5.91, 9.57], [5.32, 12.17, 9.51], [5.32, 5.36, 10.08], [5.32, 7.13, 10.07], [1.77, 7.54, 10.63], [1.77, 11.95, 10.86], [6.75, 7.73, 10.92], [3.89, 7.73, 10.92], [0.32, 1.89, 11.08], [3.23, 1.89, 11.08], [5.31, 11.39, 11.09], [5.32, 2.0, 11.3], [1.77, 2.42, 11.95], [1.77, 4.17, 12.0], [1.77, 11.23, 12.45], [5.32, 3.55, 12.48], [5.32, 0.52, 12.54], [1.77, 7.42, 12.61], [0.34, 10.19, 12.67], [3.2, 10.19, 12.67], [5.32, 10.49, 12.81], [3.55, 8.04, 13.06], [0.0, 8.04, 13.06], [1.77, 5.6, 13.3], [6.75, 5.89, 13.44], [3.89, 5.89, 13.44], [5.32, 8.66, 13.51], [1.77, 1.79, 13.58], [1.77, 12.53, 13.63], [5.32, 4.86, 13.66], [5.32, 11.92, 14.14], [5.32, 13.68, 14.18], [1.77, 0.28, 14.82], [1.77, 4.67, 15.01], [6.75, 0.47, 15.07], [3.89, 0.47, 15.07], [0.34, 8.34, 15.2], [3.21, 8.34, 15.2], [5.32, 4.14, 15.26], [5.32, 8.53, 15.45], [1.77, 8.91, 16.09], [1.77, 10.67, 16.13], [1.77, 3.95, 16.61], [5.32, 10.06, 16.64], [5.32, 7.02, 16.69], [1.77, 0.15, 16.76], [0.34, 2.92, 16.83], [3.2, 2.92, 16.83], [5.32, 3.21, 16.97], [3.55, 0.77, 17.21], [0.0, 0.77, 17.21], [1.77, 12.11, 17.46], [6.75, 12.4, 17.6], [3.89, 12.4, 17.6], [5.32, 1.39, 17.66], [1.77, 8.29, 17.73], [1.77, 5.26, 17.79], [5.32, 11.36, 17.82], [5.32, 4.65, 18.29], [5.32, 6.41, 18.34], [1.77, 6.79, 18.97], [1.77, 11.18, 19.16], [6.75, 6.98, 19.23], [3.89, 6.98, 19.23], [0.34, 1.06, 19.36], [3.21, 1.06, 19.36], [5.32, 10.64, 19.42], [5.32, 1.26, 19.61], [1.77, 1.63, 20.24], [1.77, 3.4, 20.29], [1.77, 10.46, 20.77], [5.32, 2.79, 20.79], [5.32, 13.53, 20.85], [1.77, 6.66, 20.92], [0.34, 9.43, 20.99], [3.2, 9.43, 20.99], [5.32, 9.72, 21.12], [3.55, 7.27, 21.37], [0.0, 7.27, 21.37], [1.77, 4.83, 21.61], [6.75, 5.12, 21.75], [3.89, 5.12, 21.75], [5.32, 7.89, 21.82], [1.77, 1.02, 21.89], [1.79, 11.76, 21.97], [5.32, 4.08, 21.97], [5.43, 11.15, 22.48], [5.4, 12.91, 22.47], [1.92, 13.3, 23.08], [1.58, 3.69, 23.25], [6.84, 13.62, 23.25], [4.0, 13.46, 23.44], [0.33, 8.04, 23.67], [3.12, 7.63, 23.63], [5.37, 3.24, 23.55], [5.28, 7.84, 23.74], [1.82, 8.43, 24.51], [2.03, 10.18, 24.57], [1.46, 3.51, 24.98], [4.96, 9.11, 25.14], [5.46, 5.98, 24.39], [1.87, 13.39, 25.05], [0.46, 2.15, 25.61], [3.08, 3.19, 25.6], [4.93, 2.61, 25.27], [3.72, 13.66, 25.5], [7.06, 0.11, 25.2], [1.7, 11.59, 25.92], [6.72, 11.79, 25.37], [3.94, 11.79, 26.26], [5.33, 0.82, 25.96], [1.66, 7.94, 26.26], [0.78, 5.06, 25.69], [5.41, 10.66, 25.87], [5.58, 3.75, 26.86], [5.69, 5.55, 26.07], [2.02, 6.13, 27.0], [6.35, 6.84, 27.14], [3.92, 5.74, 26.74], [6.14, 10.21, 27.55], [2.24, 13.28, 41.17], [2.25, 2.93, 41.17], [0.46, 1.21, 38.43], [4.02, 1.21, 38.92], [2.24, 13.27, 36.11], [2.24, 2.94, 36.11], [0.47, 1.21, 33.66], [4.01, 1.21, 33.66], [2.39, 13.26, 31.22], [2.13, 2.78, 31.14], [6.52, 1.73, 27.92], [3.03, 1.08, 28.53], [2.24, 6.39, 41.17], [2.25, 9.82, 41.17], [0.46, 8.11, 38.43], [4.02, 8.11, 38.92], [2.24, 6.38, 36.11], [2.24, 9.83, 36.11], [0.47, 8.1, 33.66], [4.01, 8.1, 33.66], [2.24, 6.45, 31.27], [2.17, 9.89, 31.11], [0.28, 8.46, 28.39], [3.82, 8.06, 29.02], [5.79, 2.94, 41.17], [5.79, 6.38, 41.17], [4.01, 4.66, 38.43], [0.47, 4.66, 38.92], [5.79, 2.94, 36.11], [5.79, 6.38, 36.11], [4.01, 4.66, 33.66], [0.47, 4.66, 33.66], [5.73, 2.82, 31.18], [5.79, 6.44, 31.12], [4.02, 4.5, 28.75], [0.67, 4.78, 29.12], [5.79, 9.83, 41.17], [5.79, 13.27, 41.17], [4.01, 11.55, 38.43], [0.47, 11.55, 38.92], [5.79, 9.83, 36.11], [5.79, 13.27, 36.11], [4.01, 11.55, 33.66], [0.47, 11.55, 33.66], [5.82, 9.81, 31.25], [5.9, 13.36, 31.03], [4.29, 11.45, 28.66], [0.9, 12.41, 28.47]], "relaxed_positions_A": [[1.78, 5.53, 6.83], [0.22, 9.21, 6.88], [3.32, 9.2, 6.88], [5.31, 9.26, 7.31], [1.77, 9.64, 7.67], [1.77, 11.38, 7.88], [1.77, 4.7, 8.29], [5.31, 10.93, 8.26], [5.32, 7.66, 8.4], [1.77, 0.93, 8.51], [0.22, 3.72, 8.4], [3.33, 3.72, 8.41], [5.32, 3.9, 8.86], [3.45, 1.57, 8.99], [0.09, 1.56, 8.99], [1.77, 12.88, 9.1], [6.75, 13.19, 9.31], [3.89, 13.2, 9.31], [5.32, 2.02, 9.32], [1.77, 8.94, 9.29], [1.77, 5.91, 9.57], [5.32, 12.17, 9.51], [5.32, 5.36, 10.08], [5.32, 7.13, 10.07], [1.77, 7.54, 10.63], [1.77, 11.95, 10.86], [6.75, 7.73, 10.92], [3.89, 7.73, 10.92], [0.32, 1.89, 11.08], [3.23, 1.89, 11.08], [5.31, 11.39, 11.09], [5.32, 2.0, 11.3], [1.77, 2.42, 11.95], [1.77, 4.17, 12.0], [1.77, 11.23, 12.45], [5.32, 3.55, 12.48], [5.32, 0.52, 12.54], [1.77, 7.42, 12.61], [0.34, 10.19, 12.67], [3.2, 10.19, 12.67], [5.32, 10.49, 12.81], [3.55, 8.04, 13.06], [0.0, 8.04, 13.06], [1.77, 5.6, 13.3], [6.75, 5.89, 13.44], [3.89, 5.89, 13.44], [5.32, 8.66, 13.51], [1.77, 1.79, 13.58], [1.77, 12.53, 13.63], [5.32, 4.86, 13.66], [5.32, 11.92, 14.14], [5.32, 13.68, 14.18], [1.77, 0.28, 14.82], [1.77, 4.67, 15.01], [6.75, 0.47, 15.07], [3.89, 0.47, 15.07], [0.34, 8.34, 15.2], [3.21, 8.34, 15.2], [5.32, 4.14, 15.26], [5.32, 8.53, 15.45], [1.77, 8.91, 16.09], [1.77, 10.67, 16.13], [1.77, 3.95, 16.61], [5.32, 10.06, 16.64], [5.32, 7.02, 16.69], [1.77, 0.15, 16.76], [0.34, 2.92, 16.83], [3.2, 2.92, 16.83], [5.32, 3.21, 16.97], [3.55, 0.77, 17.21], [0.0, 0.77, 17.21], [1.77, 12.11, 17.46], [6.75, 12.4, 17.6], [3.89, 12.4, 17.6], [5.32, 1.39, 17.66], [1.77, 8.29, 17.73], [1.77, 5.26, 17.79], [5.32, 11.36, 17.82], [5.32, 4.65, 18.29], [5.32, 6.41, 18.34], [1.77, 6.79, 18.97], [1.77, 11.18, 19.16], [6.75, 6.98, 19.23], [3.89, 6.98, 19.23], [0.34, 1.06, 19.36], [3.21, 1.06, 19.36], [5.32, 10.64, 19.42], [5.32, 1.26, 19.61], [1.77, 1.63, 20.24], [1.77, 3.4, 20.29], [1.77, 10.46, 20.77], [5.32, 2.79, 20.79], [5.32, 13.53, 20.85], [1.77, 6.66, 20.92], [0.34, 9.43, 20.99], [3.2, 9.43, 20.99], [5.32, 9.72, 21.12], [3.55, 7.27, 21.37], [0.0, 7.27, 21.37], [1.77, 4.83, 21.61], [6.75, 5.12, 21.75], [3.89, 5.12, 21.75], [5.32, 7.89, 21.82], [1.77, 1.02, 21.89], [1.79, 11.76, 21.95], [5.32, 4.09, 21.98], [5.32, 11.14, 22.48], [5.37, 12.91, 22.49], [1.95, 13.3, 23.16], [1.66, 3.8, 23.24], [6.84, 13.51, 23.31], [3.99, 13.52, 23.38], [0.36, 7.99, 23.48], [3.14, 7.45, 23.63], [5.3, 3.28, 23.56], [5.28, 7.71, 23.73], [1.8, 8.27, 24.46], [2.1, 10.0, 24.64], [1.5, 3.33, 24.91], [5.0, 9.04, 25.06], [5.67, 5.92, 24.34], [1.89, 13.2, 25.11], [0.33, 2.02, 25.11], [3.05, 2.68, 25.43], [5.02, 2.33, 25.19], [3.49, 13.69, 26.13], [7.08, -0.08, 25.32], [1.77, 11.39, 26.0], [6.75, 11.5, 25.27], [4.01, 11.62, 26.36], [5.34, 0.59, 25.99], [1.45, 7.7, 26.13], [0.9, 4.8, 25.83], [5.42, 10.52, 25.9], [5.63, 3.46, 26.79], [5.8, 5.22, 25.94], [2.15, 6.01, 27.04], [6.26, 6.27, 27.41], [3.94, 5.41, 26.55], [6.08, 10.01, 27.51], [2.34, 13.25, 41.29], [2.35, 2.91, 41.29], [0.56, 1.19, 38.55], [4.12, 1.19, 39.04], [2.34, 13.25, 36.23], [2.34, 2.91, 36.23], [0.57, 1.19, 33.78], [4.12, 1.19, 33.78], [2.16, 13.29, 31.12], [2.5, 2.8, 31.26], [6.07, 1.5, 28.08], [2.48, 1.36, 28.33], [2.34, 6.36, 41.29], [2.35, 9.8, 41.29], [0.56, 8.08, 38.55], [4.12, 8.08, 39.04], [2.34, 6.35, 36.23], [2.34, 9.8, 36.23], [0.57, 8.08, 33.78], [4.12, 8.08, 33.78], [2.41, 6.43, 31.3], [2.23, 9.79, 31.23], [0.12, 8.1, 28.41], [3.62, 8.09, 28.87], [5.89, 2.91, 41.29], [5.9, 6.35, 41.29], [4.11, 4.63, 38.55], [0.57, 4.63, 39.04], [5.89, 2.91, 36.23], [5.89, 6.35, 36.23], [4.12, 4.63, 33.78], [0.57, 4.63, 33.78], [5.85, 2.84, 31.3], [6.07, 6.38, 31.27], [4.38, 4.84, 28.78], [0.88, 4.45, 29.13], [5.89, 9.81, 41.29], [5.9, 13.24, 41.29], [4.11, 11.52, 38.55], [0.57, 11.52, 39.04], [5.89, 9.8, 36.23], [5.89, 13.25, 36.23], [4.12, 11.52, 33.78], [0.57, 11.52, 33.78], [5.85, 9.79, 31.26], [5.8, 13.33, 31.21], [4.14, 11.43, 28.83], [0.74, 12.4, 28.39]], "largest_force_eV_per_A": 0.106}, "notes_on_the_results": {"warnings": ["Zn₃Mo₂O₉'s bare levels, and so the dipole, are those of its partly filled plane, and may be far from a real surface's. So may the line-up, where the crystals hardly bond.", "The joined cell has rearranged, moving an atom of O in Zn₃Mo₂O₉ by 1.3 Å and an atom of La in LaPb₃ by 1.8 Å, and another search could end elsewhere."]}, "run_times": ["structure search with the learned potential PET-MAD and D3 (188 atoms): 698 s on 16 vCPUs (AMD EPYC).", "r²SCAN+rVV10 potentials and edges of a bulk crystal in our DFT code (28 atoms): 9 s on 16 vCPUs (AMD EPYC).", "HSE06 band edges of a bulk crystal in our DFT code (28 atoms): 12 s on 60 vCPUs (AMD EPYC).", "r²SCAN+rVV10 relaxation of a slab in our DFT code, 5 runs (48 to 188 atoms): 26 to 1,777 s each on 16 vCPUs (Intel Xeon).", "r²SCAN+rVV10 single point of a slab in our DFT code, 2 runs (188 atoms): 152 to 185 s each on 60 vCPUs (Intel Xeon).", "r²SCAN+rVV10 single point of a slab in our DFT code, 3 runs (48 to 140 atoms): 32 to 227 s each on 16 vCPUs (Intel Xeon)."]}